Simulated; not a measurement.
{"film": "amorphous Ga–Zn oxide (Ga:Zn = 5:1)", "defect": "an added N₂ molecule", "method": "Plane-wave PAW DFT in our DFT code, at the one k-point (¼, ¼, ¼) and at the film's own fixed lattice. r²SCAN found the structures, with the middle of a smooth cutoff at 330 eV in the searches and then at 540 eV. HSE06, DD-PBE0 and HISS are single points at those structures, at 510 eV. DD-PBE0 has 1/ε∞ = 0.309 of exact exchange, by the film's calculated ε∞, and HISS is a double range-separated hybrid. An even number of electrons was relaxed without spin, and then tested for a lower magnetic state in r²SCAN, but not in the hybrids. \"HSE06, relaxed\" is no single point, but has each structure converged again in HSE06. At each charge DFT relaxed starting structures about the site. Where a first round of those gave a form of the wanted sort, with an even number of electrons, a learned potential proposed more. The lowest form of that sort was taken, which needn't be the lowest in the cell. Where hops were searched, it then settled, step by step, into any lower minimum that it reaches with its charge kept, either over less than 0.2 eV or, if that minimum is no hop away, by a way no higher than its lowest hop. The film wasn't annealed about it. Only whole, neutral N₂ was searched. The first starts lay within about 3.5 Å of the chosen O, and were followed wherever they relaxed to. No dispersion correction was added, which would lower a molecule's energy in the film. Its turning and rattling are treated as harmonic vibrations, which is crude in a wide void. A hop moves the defect by over 1.5 Å, or changes which anions are bonded to each other. It keeps its charge all the way, and in r²SCAN has a barrier back of at least 0.15 eV. Ways on which the charge leaves for a band weren't aimed at, and don't count. A hop may only cross the void that it's in, and leaving that can take several times as much, so the lowest doesn't show how mobile it is. It starts beside its cell's widest void, so the barriers to leaving that are probably higher than those between narrower places. A hop's barrier is r²SCAN's highest saddle over the start, with no zero-point energy or correction for images. Where it has several, those within 0.1 eV of that one were tested too, and some lower ones, as where its prefactor is large. Its rate adds the waiting time over any of them that lengthens the wait by a quarter or more in some method. An untested one may still be the slowest. A rate is along that one way, and counts no time in any minimum but the start. A hop's end may fall further. A single hop may be undone, so these aren't the activation energies of diffusion. Rates are from harmonic transition-state theory with quantum modes and no thermal expansion, times Skodje and Truhlar's tunnelling factor for a parabolic barrier. A prefactor is one saddle's rate divided by exp(−barrier/kT), so it includes the zero-point energy, which the barrier leaves out. Every method's rate has r²SCAN's prefactor, in which any other mode within 15 cm⁻¹ of zero counts as 15. A hop is a site's lowest of its sort in r²SCAN, even where the defect would sooner ionise. A site has no value where none of that sort was converged, and may have none where its search suggests a lower one, so those that have one needn't be typical. Nor has it one in a method in which the hop is shallow, with a filled level at its start or a counted saddle over the conduction edge or within 0.3 eV of it. Of a site's hops that end with the same sort of bonds among anions, only the lowest counts, and none does where a lower way was left unjoined. Two sites that lead to one form and hop count once. Each quantity is over the sites that have it in all the methods shown, if there are at least four, and a method that lacks over a fifth of its sites isn't shown. Any groups are by the metals about the defect's anion at the start.", "film's_making": "The film is modelled by 8 cubic, periodic and stoichiometric cells of 174 atoms, with no surface and no hydrogen of their own. A learned potential cooled each from a melt, at 10 K/ps from 1,900 to 700 K, at no pressure. r²SCAN relaxed the cells to zero pressure, though a cube keeps a shear stress of about 1 GPa, and aged them: it put a vacancy (neutral, and +2) or a proton at each O, or a hydride beside each metal atom, relaxed, undid that and relaxed again, and kept any form that was over 0.04 eV lower with no O–O or metal–metal bond. A wider search can still find lower ones. A sputtered or ALD film isn't made so, and its structure may differ.", "known_errors": {"hops": "At 14 sites of seven such defects in two compositions, r²SCAN's search was repeated with about twice the starts and paths. Two, of F and Cl in an O's place, found lower starts and hadn't ended. Of the others' 14 lowest barriers, eight stayed within 0.05 eV, and six fell, by 3 to 23%, so a lower hop is often missed. Converged again in cells four times as large, in r²SCAN at the lower cutoff, 13 barriers moved by 0.06 eV (root mean square; 4% of their mean), and one of them by about 20%. Another, which moves 26 atoms, didn't converge there. At the same structures, 94 r²SCAN barriers, none of them O₂'s, differed in VASP by 0.05 eV (root mean square; 4% of their mean), and the oxide ion's by 9%. Against the RPA at the same structures, 131 barriers of F, Cl, N₂ and the oxide ion differed by 8% in r²SCAN, 4% in HSE06, 5% in DD-PBE0 and 14% in HISS (root mean squares, over their mean of 1.3 eV). These defects' prefactors weren't tested, and nor was the harmonic approximation."}, "lab_check": {"hops": "We know of no measured barrier or rate that is surely this defect's, so these values are unchecked."}, "density_g/cm³": 5.2, "sites": "8 in 8 cells, each an O that was chosen beside its cell's widest void", "of_which_are_in_a_lower_form_of_their_cell,_to_which_the_defect_led,_and_needn't_be_typical": 1, "sites_at_which_a_hop_was_found,_by_charge": {"0": 7}, "the barrier of the lowest hop found at charge 0 (N₂ moves to another place), in eV": {"sites": 7, "mean": {"r²SCAN": 1.78, "HSE06": 1.82, "DD-PBE0": 1.81, "HISS": 1.86, "HSE06, relaxed": 1.82}, "standard_deviation": {"r²SCAN": 0.89, "HSE06": 0.87, "DD-PBE0": 0.84, "HISS": 0.81, "HSE06, relaxed": 0.87}, "least": {"r²SCAN": 0.61, "HSE06": 0.66, "DD-PBE0": 0.68, "HISS": 0.76, "HSE06, relaxed": 0.66}, "most": {"r²SCAN": 3.34, "HSE06": 3.37, "DD-PBE0": 3.33, "HISS": 3.34, "HSE06, relaxed": 3.37}}, "log10 of the rate per second of the lowest hop found at charge 0 (N₂ moves to another place), at 100 °C": {"sites": 7, "mean": {"r²SCAN": -11.9, "HSE06": -12.4, "DD-PBE0": -12.3, "HISS": -12.9, "HSE06, relaxed": -12.4}, "standard_deviation": {"r²SCAN": 13.1, "HSE06": 12.8, "DD-PBE0": 12.3, "HISS": 11.8, "HSE06, relaxed": 12.8}}, "log10 of the rate per second of the lowest hop found at charge 0 (N₂ moves to another place), at 250 °C": {"sites": 7, "mean": {"r²SCAN": -4.9, "HSE06": -5.3, "DD-PBE0": -5.2, "HISS": -5.7, "HSE06, relaxed": -5.3}, "standard_deviation": {"r²SCAN": 9.6, "HSE06": 9.3, "DD-PBE0": 9.0, "HISS": 8.6, "HSE06, relaxed": 9.3}}, "log10 of the rate per second of the lowest hop found at charge 0 (N₂ moves to another place), at 400 °C": {"sites": 7, "mean": {"r²SCAN": -1.1, "HSE06": -1.4, "DD-PBE0": -1.3, "HISS": -1.7, "HSE06, relaxed": -1.4}, "standard_deviation": {"r²SCAN": 7.6, "HSE06": 7.5, "DD-PBE0": 7.2, "HISS": 6.8, "HSE06, relaxed": 7.4}}}